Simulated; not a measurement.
{"material": "Pa-3 PtAs₂(100) on Amm2 KNbO₃(010)", "family": "junctions of semiconductors and insulators", "design": {"substrate": "KNbO3", "film": "PtAs2", "fit": 1}, "method": "One abrupt interface between two stoichiometric slabs in vacuum, at 0 K, with the film strained to the substrate. Indices are on the axes of each space group's standard setting. Each crystal was relaxed beforehand in r²SCAN+rVV10 in VASP. The learned potential PET-MAD ranked its faces and endings, and with D3 chose the arrangement, and but for magnetic metals and some other magnets set the film's thinning and inner displacements and each slab's far face, which DFT holds as they are. r²SCAN+rVV10 in our DFT code (PAW, 480 eV, dipole correction) relaxed up to 6 Å on each side of the interface, and the same atoms of each slab alone, for up to three pairs of endings. The values are those of the pair with the highest work of separation less the cost of its two cuts, which is the potential's less what the bare slabs gain in DFT. Band edges are those of the unstrained bulk crystals in HSE06, plus any spin–orbit shift, lined up by the atoms' potentials in each slab's middle, and followed to the interface along any field there. The spin–orbit shifts of KNbO₃ and PtAs₂ are from r²SCAN in VASP.", "check_against_measurements": {"summary": "The valence offsets were compared with published measurements on 103 pairs, whatever face was measured, and the conduction offsets on 40, many of them derived from measured gaps. They were 0.91 and 0.93 eV off (root mean square). Half of the valence offsets were within 0.38 eV, but 19 missed by over 1 eV, and the worst by 3.9 eV. Sorted afterwards, those with a face that is said to be made neutral by a partly filled plane, or with a warning of a field, did no better than predicting no change, and those with a gap of over 6 eV were about 1.2 eV off. The work and the dipole are unchecked. About a fifth of the library was added after this comparison: most of its magnets, ordered alloys and semimetals, every crystal of over 24 atoms, and those with Pr, Nd or a noble gas.", "properties": {"valence offset": {"bar": "missed, with a mean error in a change of 0.92 eV, against a bar of 0.35 and 1.76 for predicting no change", "least_change_taken_as_resolved": "0.95 eV"}, "conduction offset": {"bar": "missed, with a mean error in a change of 0.70 eV, against a bar of 0.35 and 1.42 for predicting no change", "least_change_taken_as_resolved": "0.95 eV"}}}, "warnings": ["Nothing tests how far the two crystals would react in time, or whether this interface could be grown. Other faces, endings or oxygen contents can give very different values."], "caution": "Some of these results are doubtful; see the notes after them.", "substrate": {"formula": "KNbO3", "space_group": "Amm2", "lattice_lengths_A": [3.965, 5.683, 5.701], "face": "(010)", "cells_in_the_ending": 1, "outer_planes_before_relaxing": "O, KNbO at 1.4 Å, O₂ at 2.8 Å (the cut goes through a plane of O₂, and leaves it partly filled, with O)", "on_the_relaxed_bare_face": "each element's outermost atom lies at a depth of 0.0 Å for O, 0.9 Å for K and 1.4 Å for Nb", "hse06_gap_eV": 3.29, "r2scan_rvv10_gap_without_spin_orbit_coupling_eV": 2.38, "spin_orbit_coupling_included": true, "bare_ionisation_energy_eV": 7.56, "bare_electron_affinity_eV": 4.27}, "film": {"formula": "PtAs2", "space_group": "Pa-3", "lattice_lengths_A": [5.996, 5.996, 5.996], "face": "(100)", "cells_in_the_ending": 1, "outer_planes_before_relaxing": "As₂, Pt₂ at 0.7 Å, As₂ at 1.4 Å, As₂ at 3.0 Å", "on_the_relaxed_bare_face": "each element's outermost atom lies at a depth of 0.0 Å for As and 0.9 Å for Pt", "note": "The lattice lengths are the unstrained crystal's, and the bare levels the strained film's.", "hse06_gap_eV": 0.64, "r2scan_rvv10_gap_without_spin_orbit_coupling_eV": 0.44, "spin_orbit_coupling_included": true, "bare_ionisation_energy_eV": 5.68, "bare_electron_affinity_eV": 5.04}, "fit": "2 cells of PtAs₂(100) on 3 of KNbO₃(010), with [010] along [001], in 67.8 Å² and 201 atoms; the film is strained by −0.8% and −4.9% in the plane and +2.0% along its normal", "values": {"valence_offset_eV": 2.85, "conduction_offset_eV": 0.2, "work_of_separation_J_per_m2": 0.5, "shortest_distance_across_A": 1.81, "interface_dipole_eV": 0.96, "alignment": "staggered (type II), with the lower conduction edge in KNbO₃ and the higher valence edge in PtAs₂"}, "standard_errors": {}, "definitions": {"valence_offset_eV": "The film's valence edge less the substrate's.", "conduction_offset_eV": "The film's conduction edge less the substrate's.", "work_of_separation_J_per_m2": "The energy to part the interface into two relaxed slabs, with the film still strained.", "shortest_distance_across_A": "The shortest distance between an atom of the substrate and one of the film.", "interface_dipole_eV": "How far joining raises the film's levels against the substrate's, from where a common vacuum level puts them."}, "search": ["the learned potential PET-MAD, with D3's dispersion, relaxed 32 placings, and has a work of separation of 0.76 J/m² for this one", "KNbO₃ ends, before relaxing and in one cell of its face, in O, KNbO at 1.4 Å, O₂ at 2.8 Å (the cut goes through a plane of O₂, and leaves it partly filled, with O)", "PtAs₂ ends, before relaxing and in one cell of its face, in As₂, Pt₂ at 0.7 Å, As₂ at 1.4 Å, As₂ at 3.0 Å"], "other_endings": [], "bonding": "shortest distance across 1.81 Å (As–O, the film's atom first); contacts within 1.17 times their covalent radii and 0.7 Å of both atoms' shortest: As–O 2.9 per nm² at 1.81–1.83 Å, Pt–O 1.5 per nm² at 2.26 Å, As–Nb 1.5 per nm² at 3.09 Å, As–K 2.9 per nm² at 3.21–3.39 Å, Pt–K 2.9 per nm² at 3.57–3.82 Å", "structure": {"cell_A": [[0.0, 5.701, 0.0], [-11.896, 0.0, 0.0], [0.0, 0.0, 57.6]], "symbols": "O K Nb O O O K Nb O O O K Nb O O O K Nb O O O K Nb O O O K Nb O O O K Nb O O O K Nb O O O K Nb O O O K Nb O O O K Nb O O O K Nb O O O K Nb O O O K Nb O O O K Nb O O O K Nb O O O K Nb O O O K Nb O O O K Nb O O O K Nb O O O K Nb O O As As Pt Pt As As As As Pt Pt As As As As Pt Pt As As As As Pt Pt As As As As Pt Pt As As As As Pt Pt As As As As Pt Pt As As As As Pt Pt As As As As Pt Pt As As As As Pt Pt As As As As Pt Pt As As As As Pt Pt As As As As Pt Pt As As As As Pt Pt As As As As Pt Pt As As As As Pt Pt As As", "substrate_atoms": 105, "positions_from_the_learned_potential_A": [[-5.95, 1.57, 6.74], [-7.93, 0.03, 7.71], [-5.95, 2.7, 8.1], [-7.93, 3.1, 8.0], [-5.95, 1.57, 9.53], [-5.95, 4.51, 9.33], [-7.93, 2.86, 10.89], [-5.93, 5.6, 10.84], [-7.93, 0.09, 10.87], [-5.95, 4.35, 12.26], [-5.95, 1.5, 12.28], [-7.93, 5.68, 13.69], [-5.95, 2.76, 13.69], [-7.93, 2.94, 13.69], [-5.95, 1.5, 15.1], [-5.95, 4.35, 15.13], [-7.93, 2.83, 16.53], [-5.95, 5.61, 16.53], [-7.93, 0.09, 16.53], [-5.95, 4.35, 17.94], [-5.95, 1.5, 17.97], [-7.93, 5.68, 19.37], [-5.95, 2.76, 19.37], [-7.93, 2.94, 19.37], [-5.95, 1.5, 20.79], [-5.95, 4.35, 20.89], [-7.89, 2.88, 22.19], [-5.96, 5.64, 22.27], [-7.96, 0.09, 22.26], [-5.96, 4.53, 23.77], [-5.95, 1.6, 23.6], [-7.93, 0.05, 25.47], [-5.96, 2.78, 25.03], [-7.9, 3.13, 25.0], [-5.94, 1.56, 26.4], [-1.98, 1.57, 6.74], [-3.96, 0.03, 7.71], [-1.98, 2.7, 8.1], [-3.97, 3.1, 8.0], [-1.98, 1.57, 9.53], [-1.98, 4.51, 9.33], [-3.96, 2.86, 10.89], [-1.97, 5.6, 10.84], [-3.97, 0.09, 10.87], [-1.98, 4.35, 12.26], [-1.98, 1.5, 12.28], [-3.97, 5.68, 13.69], [-1.98, 2.76, 13.69], [-3.97, 2.94, 13.69], [-1.98, 1.5, 15.1], [-1.98, 4.35, 15.13], [-3.97, 2.83, 16.53], [-1.98, 5.61, 16.53], [-3.97, 0.09, 16.53], [-1.98, 4.35, 17.94], [-1.98, 1.5, 17.97], [-3.97, 5.68, 19.37], [-1.98, 2.76, 19.37], [-3.97, 2.94, 19.37], [-1.97, 1.45, 20.81], [-1.97, 4.29, 20.91], [-4.02, 2.88, 22.16], [-1.99, 5.67, 22.17], [-3.94, 0.08, 22.26], [-1.93, 4.56, 23.86], [-2.02, 1.6, 23.59], [-3.98, 0.09, 25.34], [-2.02, 2.9, 24.83], [-3.98, 3.14, 24.95], [-2.24, 1.9, 26.48], [-9.91, 1.57, 6.74], [-11.89, 0.03, 7.71], [-9.91, 2.7, 8.1], [-0.0, 3.1, 8.0], [-9.91, 1.57, 9.53], [-9.91, 4.51, 9.33], [-11.89, 2.86, 10.89], [-9.9, 5.6, 10.84], [-0.0, 0.09, 10.87], [-9.91, 4.35, 12.26], [-9.91, 1.5, 12.28], [0.0, 5.68, 13.69], [-9.91, 2.76, 13.69], [0.0, 2.94, 13.69], [-9.91, 1.5, 15.1], [-9.91, 4.35, 15.13], [0.0, 2.83, 16.53], [-9.91, 5.61, 16.53], [0.0, 0.09, 16.53], [-9.91, 4.35, 17.94], [-9.91, 1.5, 17.97], [0.0, 5.68, 19.37], [-9.91, 2.76, 19.37], [0.0, 2.94, 19.37], [-9.92, 1.46, 20.82], [-9.92, 4.3, 20.91], [-11.89, 2.88, 22.16], [-9.91, 5.67, 22.18], [-11.89, 0.1, 22.28], [-9.94, 4.54, 23.86], [-9.87, 1.58, 23.65], [-0.0, 0.21, 25.37], [-9.91, 2.9, 24.88], [-0.0, 2.94, 25.01], [-9.64, 1.95, 26.54], [-2.66, 5.34, 50.86], [-5.63, 1.18, 50.86], [-3.45, 1.78, 49.95], [-6.43, 4.74, 49.95], [-4.12, 4.07, 49.42], [-1.14, 2.44, 49.42], [-1.19, 5.3, 47.73], [-4.17, 1.21, 47.73], [-6.43, 1.83, 47.02], [-3.46, 4.68, 47.02], [-5.71, 4.04, 46.28], [-2.75, 2.47, 46.29], [-2.74, 5.31, 44.7], [-5.72, 1.21, 44.7], [-3.44, 1.83, 43.96], [-6.42, 4.68, 43.96], [-4.14, 4.05, 43.22], [-1.16, 2.45, 43.22], [-1.16, 5.3, 41.64], [-4.14, 1.2, 41.64], [-6.41, 1.83, 40.9], [-3.44, 4.68, 40.9], [-5.72, 4.05, 40.16], [-2.74, 2.46, 40.17], [-2.74, 5.31, 38.58], [-5.72, 1.21, 38.58], [-3.44, 1.83, 37.85], [-6.42, 4.68, 37.84], [-4.14, 4.05, 37.11], [-1.16, 2.45, 37.11], [-1.16, 5.3, 35.52], [-4.14, 1.2, 35.52], [-6.41, 1.83, 34.79], [-3.44, 4.68, 34.79], [-5.72, 4.05, 34.05], [-2.74, 2.46, 34.05], [-2.76, 5.31, 32.47], [-5.73, 1.19, 32.44], [-3.47, 1.82, 31.73], [-6.42, 4.68, 31.69], [-4.15, 4.06, 31.01], [-1.19, 2.47, 31.14], [-1.16, 5.34, 29.39], [-4.16, 1.18, 29.34], [-6.42, 1.89, 28.64], [-3.44, 4.69, 28.73], [-5.65, 4.12, 27.81], [-2.56, 2.55, 28.17], [-8.61, 5.34, 50.86], [-11.58, 1.18, 50.86], [-9.4, 1.78, 49.95], [-0.48, 4.74, 49.95], [-10.07, 4.07, 49.42], [-7.09, 2.44, 49.42], [-7.14, 5.3, 47.73], [-10.11, 1.21, 47.73], [-0.48, 1.83, 47.02], [-9.4, 4.68, 47.02], [-11.66, 4.04, 46.28], [-8.69, 2.47, 46.29], [-8.69, 5.31, 44.7], [-11.67, 1.21, 44.7], [-9.39, 1.83, 43.96], [-0.47, 4.68, 43.96], [-10.09, 4.05, 43.22], [-7.11, 2.45, 43.22], [-7.11, 5.3, 41.64], [-10.09, 1.2, 41.64], [-0.47, 1.83, 40.9], [-9.39, 4.68, 40.9], [-11.67, 4.05, 40.16], [-8.69, 2.46, 40.17], [-8.69, 5.31, 38.58], [-11.67, 1.21, 38.58], [-9.39, 1.83, 37.85], [-0.47, 4.68, 37.84], [-10.09, 4.05, 37.11], [-7.11, 2.45, 37.11], [-7.11, 5.3, 35.52], [-10.09, 1.2, 35.52], [-0.47, 1.83, 34.79], [-9.39, 4.68, 34.79], [-11.67, 4.05, 34.05], [-8.69, 2.46, 34.05], [-8.68, 5.3, 32.46], [-11.63, 1.19, 32.5], [-9.37, 1.82, 31.74], [-0.48, 4.69, 31.76], [-10.11, 4.05, 31.04], [-7.1, 2.46, 30.94], [-7.1, 5.31, 29.28], [-10.09, 1.16, 29.45], [-0.41, 1.9, 28.93], [-9.41, 4.67, 28.75], [-11.63, 4.07, 27.95], [-8.73, 2.52, 28.06]], "relaxed_positions_A": [[-5.95, 1.57, 6.74], [-7.93, 0.03, 7.71], [-5.95, 2.7, 8.1], [-7.93, 3.1, 8.0], [-5.95, 1.57, 9.53], [-5.95, 4.51, 9.33], [-7.93, 2.86, 10.89], [-5.93, 5.6, 10.84], [-7.93, 0.09, 10.87], [-5.95, 4.35, 12.26], [-5.95, 1.5, 12.28], [-7.93, 5.68, 13.69], [-5.95, 2.76, 13.69], [-7.93, 2.94, 13.69], [-5.95, 1.5, 15.1], [-5.95, 4.35, 15.13], [-7.93, 2.83, 16.53], [-5.95, 5.61, 16.53], [-7.93, 0.09, 16.53], [-5.95, 4.35, 17.94], [-5.95, 1.5, 17.97], [-7.93, 5.68, 19.37], [-5.95, 2.76, 19.37], [-7.93, 2.94, 19.37], [-5.95, 1.48, 20.8], [-5.95, 4.34, 20.87], [-7.89, 2.87, 22.18], [-5.95, 5.64, 22.24], [-7.94, 0.07, 22.27], [-5.95, 4.51, 23.77], [-5.95, 1.58, 23.61], [-7.9, 0.08, 25.38], [-5.97, 2.8, 25.0], [-7.9, 3.13, 25.02], [-5.94, 1.61, 26.43], [-1.98, 1.57, 6.74], [-3.96, 0.03, 7.71], [-1.98, 2.7, 8.1], [-3.97, 3.1, 8.0], [-1.98, 1.57, 9.53], [-1.98, 4.51, 9.33], [-3.96, 2.86, 10.89], [-1.97, 5.6, 10.84], [-3.97, 0.09, 10.87], [-1.98, 4.35, 12.26], [-1.98, 1.5, 12.28], [-3.97, 5.68, 13.69], [-1.98, 2.76, 13.69], [-3.97, 2.94, 13.69], [-1.98, 1.5, 15.1], [-1.98, 4.35, 15.13], [-3.97, 2.83, 16.53], [-1.98, 5.61, 16.53], [-3.97, 0.09, 16.53], [-1.98, 4.35, 17.94], [-1.98, 1.5, 17.97], [-3.97, 5.68, 19.37], [-1.98, 2.76, 19.37], [-3.97, 2.94, 19.37], [-1.98, 1.45, 20.81], [-1.97, 4.3, 20.89], [-4.02, 2.86, 22.16], [-1.98, 5.67, 22.16], [-3.95, 0.06, 22.27], [-1.94, 4.55, 23.84], [-2.01, 1.6, 23.6], [-3.99, 0.11, 25.3], [-2.03, 2.91, 24.84], [-3.97, 3.11, 24.97], [-2.22, 1.91, 26.52], [-9.91, 1.57, 6.74], [-11.89, 0.03, 7.71], [-9.91, 2.7, 8.1], [-0.0, 3.1, 8.0], [-9.91, 1.57, 9.53], [-9.91, 4.51, 9.33], [-11.89, 2.86, 10.89], [-9.9, 5.6, 10.84], [-0.0, 0.09, 10.87], [-9.91, 4.35, 12.26], [-9.91, 1.5, 12.28], [0.0, 5.68, 13.69], [-9.91, 2.76, 13.69], [0.0, 2.94, 13.69], [-9.91, 1.5, 15.1], [-9.91, 4.35, 15.13], [0.0, 2.83, 16.53], [-9.91, 5.61, 16.53], [0.0, 0.09, 16.53], [-9.91, 4.35, 17.94], [-9.91, 1.5, 17.97], [0.0, 5.68, 19.37], [-9.91, 2.76, 19.37], [0.0, 2.94, 19.37], [-9.91, 1.46, 20.82], [-9.92, 4.31, 20.89], [-11.89, 2.87, 22.16], [-9.9, 5.67, 22.17], [-11.89, 0.09, 22.29], [-9.93, 4.53, 23.84], [-9.87, 1.58, 23.63], [-0.01, 0.19, 25.25], [-9.92, 2.9, 24.87], [0.01, 2.93, 25.02], [-9.64, 1.95, 26.55], [-2.68, 5.35, 50.83], [-5.65, 1.19, 50.83], [-3.47, 1.79, 49.93], [-6.45, 4.75, 49.93], [-4.14, 4.09, 49.39], [-1.16, 2.45, 49.39], [-1.21, 5.32, 47.7], [-4.19, 1.22, 47.7], [-6.45, 1.84, 46.99], [-3.48, 4.7, 46.99], [-5.73, 4.06, 46.26], [-2.77, 2.48, 46.26], [-2.76, 5.32, 44.67], [-5.74, 1.22, 44.67], [-3.46, 1.84, 43.94], [-6.44, 4.69, 43.93], [-4.16, 4.06, 43.2], [-1.18, 2.46, 43.2], [-1.18, 5.31, 41.61], [-4.16, 1.21, 41.61], [-6.44, 1.84, 40.88], [-3.46, 4.69, 40.88], [-5.74, 4.07, 40.14], [-2.76, 2.47, 40.14], [-2.76, 5.32, 38.55], [-5.74, 1.22, 38.56], [-3.46, 1.84, 37.82], [-6.44, 4.69, 37.82], [-4.16, 4.06, 37.08], [-1.18, 2.46, 37.08], [-1.18, 5.31, 35.5], [-4.16, 1.21, 35.5], [-6.44, 1.84, 34.76], [-3.46, 4.69, 34.76], [-5.74, 4.07, 34.02], [-2.76, 2.47, 34.03], [-2.79, 5.32, 32.45], [-5.75, 1.21, 32.42], [-3.49, 1.84, 31.71], [-6.44, 4.69, 31.68], [-4.19, 4.07, 30.97], [-1.22, 2.49, 31.12], [-1.17, 5.37, 29.4], [-4.17, 1.24, 29.32], [-6.43, 1.92, 28.61], [-3.45, 4.75, 28.66], [-5.66, 4.16, 27.75], [-2.57, 2.62, 28.15], [-8.63, 5.35, 50.83], [-11.6, 1.19, 50.83], [-9.42, 1.79, 49.93], [-0.5, 4.75, 49.93], [-10.09, 4.09, 49.39], [-7.11, 2.45, 49.39], [-7.16, 5.32, 47.7], [-10.13, 1.22, 47.7], [-0.51, 1.84, 46.99], [-9.42, 4.7, 46.99], [-11.68, 4.06, 46.26], [-8.71, 2.48, 46.26], [-8.71, 5.32, 44.67], [-11.69, 1.22, 44.67], [-9.41, 1.84, 43.94], [-0.49, 4.69, 43.93], [-10.11, 4.06, 43.2], [-7.13, 2.46, 43.2], [-7.13, 5.31, 41.61], [-10.11, 1.21, 41.61], [-0.49, 1.84, 40.88], [-9.41, 4.69, 40.88], [-11.69, 4.07, 40.14], [-8.71, 2.47, 40.14], [-8.71, 5.32, 38.55], [-11.69, 1.22, 38.56], [-9.41, 1.84, 37.82], [-0.49, 4.69, 37.82], [-10.11, 4.06, 37.08], [-7.13, 2.46, 37.08], [-7.13, 5.31, 35.5], [-10.11, 1.21, 35.5], [-0.49, 1.84, 34.76], [-9.41, 4.69, 34.76], [-11.69, 4.07, 34.02], [-8.71, 2.47, 34.03], [-8.7, 5.32, 32.45], [-11.66, 1.2, 32.48], [-9.39, 1.85, 31.71], [-0.51, 4.71, 31.75], [-10.14, 4.08, 31.01], [-7.12, 2.48, 30.92], [-7.11, 5.34, 29.26], [-10.08, 1.2, 29.42], [-0.42, 1.95, 28.92], [-9.42, 4.71, 28.72], [-11.65, 4.12, 27.92], [-8.73, 2.56, 28.02]], "largest_force_eV_per_A": 0.023}, "notes_on_the_results": {"warnings": ["The slab of KNbO₃ carries a field, by which its levels are put 0.18 eV lower at the interface than in its middle. The values are less sure for that.", "KNbO₃'s bare levels, and so the dipole, are those of its partly filled plane, and may be far from a real surface's. So may the line-up, where the crystals hardly bond.", "The joined cell has next to no gap in r²SCAN, so the offsets depend on how the states there are filled.", "The comparison with measurements had no search of the whole zone, and took every spin–orbit shift from r²SCAN, so it doesn't test how the edges of PtAs₂ are found here."]}, "run_times": ["structure search with the learned potential PET-MAD and D3 (201 atoms): 299 s on 16 vCPUs (Intel Xeon).", "r²SCAN+rVV10 potentials and edges of a bulk crystal in our DFT code, 2 runs (5 to 12 atoms): 6 to 8 s each on 16 vCPUs (AMD EPYC, Intel Xeon).", "HSE06 band edges of a bulk crystal in our DFT code, 2 runs (5 to 12 atoms): 6 to 10 s each on 16 vCPUs (AMD EPYC).", "r²SCAN+rVV10 relaxation of a slab in our DFT code, 3 runs (96 to 201 atoms): 252 to 1,561 s each on 16 vCPUs (Intel Xeon).", "r²SCAN+rVV10 single point of a slab in our DFT code, 3 runs (96 to 201 atoms): 55 to 428 s each on 16 vCPUs (Intel Xeon).", "HSE06 band edges of KNbO₃, at listed points and over the zone, in our DFT code (5 atoms): 11 s on 16 vCPUs (Intel Xeon).", "HSE06 band edges of PtAs₂, at listed points and over the zone, in our DFT code (12 atoms): 17 s on 16 vCPUs (AMD EPYC)."]}